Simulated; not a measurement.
{"material": "amorphous Si₆₃Y₃₇ oxynitride with 16% N", "family": "silicate, aluminate and oxynitride glasses", "design": {"Al": 0, "Mg": 0, "Sr": 0, "La": 0, "Y": 37, "Sc": 0, "Ta": 0, "Ti": 0, "nitrogen": 16}, "nominal_atomic_percent": {"Si": 23.5, "Y": 13.8, "O": 52.66, "N": 10.03}, "method": "One small cell of this glass, which a learned potential quenched from the melt. r²SCAN in the DFT code relaxed the atoms without spin, in a cell whose volume the potential had set, and HSE06 was run on the result. A gap lies between a cell's highest filled and lowest empty levels at Γ, so tail and defect states count. The formation energy is from the elements' crystals and O₂ and N₂ molecules, with no correction. The quench is many orders of magnitude faster than any real melt's, and the glass has no hydrogen or pores, so a deposited film may be denser or lighter. This composition may crystallise, unmix or lose nitrogen when it is really melted.", "check_against_measurements": "None of these values has been checked against measurements.", "atoms_in_the_cell": {"N": 8, "O": 41, "Si": 19, "Y": 10}, "shows_crystalline_order": false, "formation_energy_ev_per_atom": -2.874, "r2scan_gap_ev": 4.456, "hse06_gap_ev": 5.408, "relaxation": {"converged": true, "steps": 5, "energy_change_ev": -0.114, "largest_force_left_ev_per_angstrom": 0.059}, "structure_from_the_learned_potential": {"cubic_cell_side_angstrom": 10.128, "positions_angstrom": {"N": [[3.646, 2.567, 8.104], [10.094, 5.105, 6.187], [2.758, 4.62, 6.352], [6.039, 7.733, 4.52], [1.799, 6.711, 7.641], [3.731, 2.241, 5.116], [5.683, 8.521, 2.003], [4.108, 9.87, 4.007]], "O": [[6.129, 1.688, 8.877], [1.518, 3.584, 4.261], [4.593, 6.775, 6.619], [8.645, 2.201, 9.615], [1.497, 2.111, 6.543], [9.445, 0.944, 5.443], [7.379, 9.871, 0.007], [2.368, 8.526, 0.539], [0.606, 7.445, 2.451], [7.815, 6.989, 0.309], [4.832, 9.333, 9.834], [2.874, 2.141, 2.444], [5.546, 0.449, 6.277], [8.643, 4.515, 0.835], [3.974, 5.616, 8.801], [5.529, 5.823, 1.796], [0.253, 8.59, 6.202], [9.421, 6.185, 8.717], [1.772, 6.149, 4.278], [6.977, 8.203, 7.043], [10.016, 9.446, 0.91], [8.668, 8.864, 3.25], [7.164, 4.841, 8.848], [2.589, 9.366, 7.067], [1.139, 9.9, 3.135], [5.712, 1.042, 1.528], [0.57, 8.902, 8.708], [8.406, 5.513, 4.0], [6.128, 3.425, 2.63], [7.124, 5.814, 6.215], [8.054, 3.442, 5.89], [2.433, 5.789, 1.494], [3.883, 4.366, 3.352], [8.299, 0.43, 7.827], [6.403, 1.241, 4.054], [3.402, 7.649, 2.934], [8.157, 2.043, 2.03], [2.017, 0.799, 10.005], [4.354, 3.745, 0.71], [0.854, 4.119, 8.598], [0.458, 2.817, 1.195]], "Si": [[7.572, 1.072, 9.12], [0.518, 5.488, 7.812], [2.021, 6.68, 2.767], [4.853, 8.408, 3.522], [1.23, 9.508, 10.079], [1.433, 4.907, 5.232], [2.99, 3.061, 3.745], [8.365, 4.976, 5.504], [4.926, 4.369, 2.103], [6.14, 7.11, 6.1], [5.944, 9.672, 0.851], [9.05, 2.916, 0.954], [10.097, 8.951, 2.502], [1.362, 8.331, 7.335], [3.349, 5.949, 7.323], [8.231, 5.557, 9.774], [4.893, 0.946, 4.882], [6.645, 1.925, 2.573], [2.951, 2.9, 6.63]], "Y": [[1.33, 0.254, 5.275], [2.196, 3.14, 0.064], [4.047, 7.045, 0.545], [9.505, 2.441, 7.016], [8.437, 8.351, 8.701], [4.265, 0.42, 8.089], [3.09, 0.074, 2.018], [7.437, 6.914, 2.675], [5.343, 3.771, 8.902], [7.758, 9.794, 5.442]]}}, "structure_relaxed_by_dft": {"cubic_cell_side_angstrom": 10.128, "positions_angstrom": {"N": [[3.656, 2.558, 8.104], [10.077, 5.049, 6.184], [2.742, 4.621, 6.374], [6.049, 7.718, 4.504], [1.802, 6.72, 7.616], [3.709, 2.222, 5.13], [5.628, 8.504, 1.975], [4.117, 9.878, 4.016]], "O": [[6.147, 1.677, 8.878], [1.52, 3.587, 4.261], [4.597, 6.779, 6.62], [8.647, 2.204, 9.63], [1.482, 2.119, 6.577], [9.431, 0.958, 5.438], [7.388, 9.858, 0.008], [2.373, 8.542, 0.563], [0.615, 7.451, 2.465], [7.847, 6.989, 0.287], [4.835, 9.368, 9.814], [2.886, 2.145, 2.452], [5.586, 0.461, 6.25], [8.66, 4.518, 0.828], [3.975, 5.617, 8.804], [5.525, 5.792, 1.769], [0.22, 8.616, 6.235], [9.421, 6.19, 8.674], [1.762, 6.161, 4.298], [6.994, 8.198, 7.011], [10.017, 9.444, 0.923], [8.668, 8.875, 3.249], [7.175, 4.843, 8.852], [2.595, 9.372, 7.052], [1.141, 9.899, 3.152], [5.725, 1.035, 1.525], [0.585, 8.903, 8.715], [8.399, 5.505, 3.965], [6.119, 3.419, 2.616], [7.125, 5.809, 6.202], [8.018, 3.443, 5.854], [2.449, 5.791, 1.521], [3.886, 4.363, 3.365], [8.318, 0.421, 7.842], [6.406, 1.246, 4.043], [3.395, 7.666, 2.952], [8.165, 2.046, 2.043], [1.989, 0.803, 10.013], [4.314, 3.714, 0.72], [0.859, 4.138, 8.633], [0.461, 2.811, 1.236]], "Si": [[7.586, 1.068, 9.13], [0.531, 5.475, 7.795], [2.024, 6.688, 2.788], [4.849, 8.41, 3.528], [1.229, 9.503, 10.098], [1.426, 4.905, 5.24], [2.994, 3.061, 3.76], [8.347, 4.968, 5.471], [4.903, 4.349, 2.1], [6.143, 7.098, 6.085], [5.937, 9.669, 0.839], [9.059, 2.921, 0.971], [10.107, 8.951, 2.513], [1.369, 8.348, 7.327], [3.355, 5.952, 7.329], [8.25, 5.549, 9.758], [4.9, 0.961, 4.875], [6.645, 1.927, 2.568], [2.938, 2.898, 6.646]], "Y": [[1.325, 0.288, 5.288], [2.175, 3.131, 0.061], [4.041, 7.035, 0.58], [9.48, 2.471, 6.996], [8.456, 8.345, 8.674], [4.297, 0.428, 8.05], [3.088, 0.078, 2.032], [7.417, 6.905, 2.666], [5.349, 3.767, 8.929], [7.764, 9.786, 5.399]]}}, "run_times": ["a learned potential's quench at 7 K/ps in LAMMPS, 4 melts to a run, 4 runs (397 to 402 atoms): 3,435 to 4,429 s each on 4 vCPUs (AMD EPYC, Intel Xeon).", "a learned potential's quench of 6 small cells in LAMMPS (83 atoms): 251 s on 4 vCPUs (AMD EPYC).", "r²SCAN relaxation, 6 runs (78 to 83 atoms): 23 to 76 s each on 16 vCPUs (AMD EPYC, Intel Xeon).", "r²SCAN single point, 6 runs (78 to 83 atoms): 6 to 9 s each on 16 vCPUs (AMD EPYC, Intel Xeon).", "HSE06 single point, 6 runs (78 to 83 atoms): 13 to 21 s each on 16 vCPUs (AMD EPYC, Intel Xeon)."]}